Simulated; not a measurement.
{"material": "amorphous Mg₅₀Si₄₀Ta₁₀ oxynitride with 35% N", "family": "silicate, aluminate and oxynitride glasses", "design": {"Al": 0, "Mg": 50, "Sr": 0, "La": 0, "Y": 0, "Sc": 0, "Ta": 10, "Ti": 0, "nitrogen": 35}, "nominal_atomic_percent": {"Mg": 21.56, "Si": 17.25, "Ta": 4.31, "O": 36.97, "N": 19.91}, "method": "One small cell of this glass, which a learned potential quenched from the melt. r²SCAN in the DFT code relaxed the atoms without spin, in a cell whose volume the potential had set, and HSE06 was run on the result. A gap lies between a cell's highest filled and lowest empty levels at Γ, so tail and defect states count. The formation energy is from the elements' crystals and O₂ and N₂ molecules, with no correction. The quench is many orders of magnitude faster than any real melt's, and the glass has no hydrogen or pores, so a deposited film may be denser or lighter. This composition may crystallise, unmix or lose nitrogen when it is really melted.", "check_against_measurements": "None of these values has been checked against measurements.", "atoms_in_the_cell": {"Mg": 17, "N": 16, "O": 29, "Si": 13, "Ta": 4}, "shows_crystalline_order": false, "formation_energy_ev_per_atom": -2.23, "r2scan_gap_ev": 3.11, "hse06_gap_ev": 4.001, "relaxation": {"converged": true, "steps": 10, "energy_change_ev": -0.234, "largest_force_left_ev_per_angstrom": 0.023}, "structure_from_the_learned_potential": {"cubic_cell_side_angstrom": 9.849, "positions_angstrom": {"Mg": [[7.516, 9.609, 2.922], [6.362, 7.055, 1.682], [1.893, 9.489, 3.309], [5.83, 3.207, 2.05], [7.81, 0.436, 6.965], [9.481, 0.698, 9.485], [4.513, 3.644, 9.106], [4.155, 8.359, 9.288], [6.711, 3.647, 7.113], [4.808, 0.384, 2.846], [9.237, 2.154, 2.375], [1.161, 2.507, 4.888], [1.367, 5.214, 6.52], [9.406, 4.996, 2.933], [9.726, 7.479, 4.478], [0.995, 4.052, 0.112], [9.482, 7.476, 8.01]], "N": [[3.231, 6.322, 3.057], [5.936, 9.501, 6.294], [5.253, 6.499, 5.124], [2.78, 7.117, 0.283], [6.426, 2.913, 9.75], [5.037, 2.497, 7.085], [6.54, 3.899, 5.002], [3.126, 1.379, 5.799], [0.936, 7.946, 2.421], [5.516, 5.241, 7.667], [7.499, 7.258, 7.265], [0.296, 0.839, 7.496], [5.561, 8.322, 3.218], [8.161, 2.37, 6.415], [9.259, 3.04, 8.982], [3.403, 4.701, 5.531]], "O": [[9.302, 0.312, 1.693], [2.508, 3.474, 3.529], [1.068, 5.389, 1.644], [8.121, 7.875, 1.904], [2.745, 4.529, 9.0], [8.427, 3.831, 1.539], [2.971, 0.942, 2.413], [6.245, 0.733, 1.509], [7.572, 0.556, 8.931], [4.955, 0.483, 9.099], [7.923, 6.195, 4.354], [4.966, 2.179, 3.66], [0.653, 8.046, 6.277], [1.043, 5.599, 4.528], [0.897, 6.016, 8.255], [9.743, 8.527, 9.637], [0.841, 3.384, 6.608], [3.009, 9.307, 7.698], [6.099, 5.232, 2.64], [1.218, 2.591, 1.445], [3.166, 8.553, 4.541], [9.328, 3.353, 4.082], [8.224, 8.842, 4.749], [3.28, 6.606, 7.402], [7.627, 1.646, 3.643], [3.938, 3.121, 1.219], [7.643, 5.285, 9.227], [5.842, 7.249, 9.578], [0.864, 0.573, 4.665]], "Si": [[2.714, 2.51, 2.056], [6.483, 5.389, 4.213], [9.579, 2.491, 7.389], [7.938, 3.751, 9.822], [7.899, 2.779, 4.774], [2.444, 6.127, 8.817], [6.599, 6.337, 8.437], [2.013, 6.736, 1.77], [2.547, 5.121, 4.045], [4.249, 7.506, 3.919], [9.524, 8.517, 1.398], [4.405, 5.756, 6.517], [6.34, 1.164, 9.79]], "Ta": [[1.533, 9.749, 6.379], [6.801, 7.932, 5.575], [4.507, 0.612, 7.119], [4.319, 2.849, 5.282]]}}, "structure_relaxed_by_dft": {"cubic_cell_side_angstrom": 9.849, "positions_angstrom": {"Mg": [[7.471, 9.605, 2.904], [6.344, 7.074, 1.668], [1.932, 9.488, 3.342], [5.881, 3.176, 2.1], [7.781, 0.455, 6.928], [9.437, 0.656, 9.476], [4.543, 3.758, 9.209], [4.137, 8.386, 9.299], [6.697, 3.611, 7.081], [4.802, 0.434, 2.773], [9.229, 2.139, 2.367], [1.15, 2.499, 4.886], [1.376, 5.21, 6.517], [9.399, 4.981, 2.904], [9.763, 7.495, 4.455], [1.013, 4.055, 0.096], [9.514, 7.456, 8.059]], "N": [[3.226, 6.318, 3.054], [5.875, 9.395, 6.334], [5.275, 6.535, 5.119], [2.77, 7.126, 0.288], [6.421, 2.933, 9.632], [5.119, 2.399, 6.972], [6.589, 3.907, 4.958], [3.081, 1.365, 5.77], [0.935, 7.952, 2.455], [5.53, 5.21, 7.683], [7.555, 7.203, 7.302], [0.289, 0.83, 7.506], [5.472, 8.368, 3.082], [8.196, 2.371, 6.398], [9.27, 3.043, 8.99], [3.414, 4.701, 5.559]], "O": [[9.287, 0.317, 1.676], [2.509, 3.466, 3.56], [1.04, 5.406, 1.618], [8.112, 7.894, 1.912], [2.77, 4.528, 9.014], [8.347, 3.781, 1.547], [2.954, 0.964, 2.415], [6.255, 0.87, 1.481], [7.545, 0.531, 8.902], [4.923, 0.512, 9.086], [7.904, 6.254, 4.319], [4.981, 2.181, 3.673], [0.647, 8.017, 6.308], [1.047, 5.585, 4.541], [0.92, 5.992, 8.271], [9.752, 8.502, 9.665], [0.861, 3.377, 6.615], [2.968, 9.321, 7.713], [6.103, 5.253, 2.616], [1.225, 2.625, 1.454], [3.148, 8.525, 4.601], [9.348, 3.342, 4.051], [8.224, 8.847, 4.828], [3.313, 6.617, 7.424], [7.651, 1.602, 3.67], [3.965, 3.152, 1.26], [7.664, 5.327, 9.305], [5.826, 7.259, 9.554], [0.855, 0.546, 4.692]], "Si": [[2.716, 2.531, 2.061], [6.498, 5.39, 4.182], [9.588, 2.504, 7.396], [7.929, 3.745, 9.803], [7.918, 2.777, 4.757], [2.469, 6.122, 8.826], [6.604, 6.313, 8.468], [2.006, 6.74, 1.777], [2.562, 5.124, 4.061], [4.244, 7.546, 3.896], [9.521, 8.525, 1.42], [4.426, 5.763, 6.521], [6.326, 1.192, 9.736]], "Ta": [[1.495, 9.713, 6.396], [6.855, 7.882, 5.649], [4.469, 0.593, 7.093], [4.269, 2.81, 5.269]]}}, "run_times": ["a learned potential's quench at 7 K/ps in LAMMPS, 4 melts to a run, 4 runs (399 atoms): 3,390 to 5,241 s each on 4 vCPUs (AMD EPYC, Intel Xeon).", "a learned potential's quench of 6 small cells in LAMMPS (79 atoms): 230 s on 4 vCPUs (AMD EPYC).", "r²SCAN relaxation, 5 runs (79 to 83 atoms): 44 to 113 s each on 16 vCPUs (AMD EPYC, Intel Xeon).", "r²SCAN single point, 5 runs (79 to 83 atoms): 7 to 19 s each on 16 vCPUs (AMD EPYC, Intel Xeon).", "HSE06 single point, 5 runs (79 to 83 atoms): 19 to 26 s each on 16 vCPUs (AMD EPYC, Intel Xeon)."]}